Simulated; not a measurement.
{"material": "amorphous Si₈₂Ta₁₈ oxynitride with 36% N", "family": "silicate, aluminate and oxynitride glasses", "design": {"Al": 0, "Mg": 0, "Sr": 0, "La": 0, "Y": 0, "Sc": 0, "Ta": 18, "Ti": 0, "nitrogen": 36}, "nominal_atomic_percent": {"Si": 29.59, "Ta": 6.5, "O": 40.91, "N": 23.01}, "method": "One small cell of this glass, which a learned potential quenched from the melt. r²SCAN in the DFT code relaxed the atoms without spin, in a cell whose volume the potential had set, and HSE06 was run on the result. A gap lies between a cell's highest filled and lowest empty levels at Γ, so tail and defect states count. The formation energy is from the elements' crystals and O₂ and N₂ molecules, with no correction. The quench is many orders of magnitude faster than any real melt's, and the glass has no hydrogen or pores, so a deposited film may be denser or lighter. This composition may crystallise, unmix or lose nitrogen when it is really melted.", "check_against_measurements": "None of these values has been checked against measurements.", "atoms_in_the_cell": {"N": 19, "O": 32, "Si": 24, "Ta": 5}, "shows_crystalline_order": false, "formation_energy_ev_per_atom": -2.09, "r2scan_gap_ev": 1.906, "hse06_gap_ev": 2.768, "relaxation": {"converged": true, "steps": 11, "energy_change_ev": -0.265, "largest_force_left_ev_per_angstrom": 0.023}, "structure_from_the_learned_potential": {"cubic_cell_side_angstrom": 10.276, "positions_angstrom": {"N": [[5.064, 5.585, 8.82], [4.185, 0.31, 1.232], [0.858, 6.507, 2.731], [9.555, 2.491, 8.783], [6.329, 1.413, 2.74], [2.281, 8.934, 2.466], [0.057, 4.745, 0.1], [8.106, 2.003, 4.272], [9.154, 9.914, 8.723], [9.695, 7.502, 6.813], [7.685, 4.32, 9.902], [9.382, 0.511, 6.192], [8.992, 2.511, 1.54], [1.074, 8.571, 10.042], [6.449, 9.255, 9.543], [0.045, 5.213, 7.682], [8.931, 6.978, 9.476], [8.644, 8.003, 3.984], [6.317, 8.6, 2.173]], "O": [[4.594, 3.14, 1.713], [4.121, 7.543, 0.173], [1.21, 1.075, 7.545], [10.121, 3.095, 5.638], [5.797, 0.477, 7.569], [8.698, 9.227, 0.724], [1.663, 2.954, 1.529], [7.533, 5.608, 7.565], [5.622, 1.798, 5.472], [1.508, 5.065, 5.315], [2.685, 0.875, 9.628], [3.745, 2.063, 7.443], [7.418, 1.415, 10.052], [4.804, 8.156, 7.643], [4.651, 5.945, 6.104], [0.636, 0.752, 1.311], [2.94, 5.29, 0.597], [7.02, 3.984, 2.554], [6.144, 3.216, 7.772], [0.315, 1.392, 3.687], [6.922, 9.766, 4.62], [5.441, 5.552, 1.237], [0.374, 3.85, 3.149], [6.084, 7.196, 4.401], [8.666, 6.122, 1.84], [7.23, 8.649, 6.93], [4.92, 4.84, 3.766], [3.475, 6.922, 3.829], [1.407, 7.775, 5.034], [1.859, 3.345, 8.686], [9.311, 5.511, 4.486], [2.708, 6.638, 7.626]], "Si": [[6.028, 9.188, 7.898], [6.581, 4.642, 8.524], [8.8, 5.611, 0.275], [9.892, 0.951, 7.879], [4.767, 6.276, 4.521], [6.968, 8.342, 3.649], [0.178, 4.356, 4.68], [4.358, 5.933, 0.091], [4.36, 6.582, 7.559], [0.338, 3.927, 8.793], [9.442, 6.609, 3.231], [7.884, 10.123, 9.889], [6.655, 1.112, 4.417], [2.022, 7.629, 3.468], [0.35, 2.127, 2.183], [8.449, 2.708, 10.137], [8.996, 6.311, 7.881], [5.322, 1.949, 7.097], [5.491, 4.401, 2.341], [9.716, 8.562, 9.819], [4.936, 1.588, 1.875], [2.413, 1.818, 8.373], [9.62, 1.693, 4.959], [7.733, 2.54, 2.688]], "Ta": [[1.345, 4.856, 1.525], [5.216, 8.962, 0.792], [1.987, 9.856, 0.827], [1.188, 6.501, 6.523], [8.732, 8.891, 5.864]]}}, "structure_relaxed_by_dft": {"cubic_cell_side_angstrom": 10.276, "positions_angstrom": {"N": [[5.047, 5.569, 8.814], [4.209, 0.219, 1.285], [0.834, 6.522, 2.729], [9.575, 2.495, 8.784], [6.337, 1.408, 2.742], [2.208, 8.989, 2.507], [0.027, 4.739, 0.122], [8.122, 1.988, 4.257], [9.178, 9.915, 8.694], [9.673, 7.504, 6.856], [7.681, 4.328, 9.9], [9.436, 0.511, 6.158], [8.998, 2.498, 1.526], [1.099, 8.542, 10.052], [6.459, 9.263, 9.544], [0.037, 5.23, 7.719], [8.897, 6.985, 9.501], [8.639, 8.014, 4.035], [6.4, 8.549, 2.138]], "O": [[4.58, 3.091, 1.766], [4.152, 7.513, 0.185], [1.238, 1.087, 7.554], [10.151, 3.094, 5.581], [5.734, 0.487, 7.566], [8.731, 9.255, 0.71], [1.599, 2.932, 1.469], [7.51, 5.614, 7.567], [5.643, 1.828, 5.466], [1.516, 5.09, 5.369], [2.752, 0.893, 9.618], [3.731, 2.128, 7.396], [7.433, 1.422, 10.037], [4.821, 8.148, 7.64], [4.607, 5.968, 6.089], [0.586, 0.693, 1.175], [2.93, 5.284, 0.633], [7.018, 3.952, 2.559], [6.154, 3.212, 7.775], [0.326, 1.385, 3.615], [6.883, 9.774, 4.627], [5.443, 5.489, 1.221], [0.449, 3.939, 3.16], [6.031, 7.239, 4.397], [8.634, 6.112, 1.877], [7.224, 8.693, 6.937], [4.91, 4.855, 3.766], [3.429, 6.923, 3.798], [1.389, 7.789, 5.069], [1.869, 3.359, 8.698], [9.305, 5.522, 4.525], [2.704, 6.668, 7.66]], "Si": [[6.008, 9.214, 7.908], [6.573, 4.641, 8.521], [8.778, 5.63, 0.307], [9.925, 0.954, 7.859], [4.724, 6.296, 4.502], [6.967, 8.357, 3.67], [0.202, 4.395, 4.678], [4.348, 5.905, 0.106], [4.346, 6.588, 7.555], [0.355, 3.93, 8.796], [9.438, 6.608, 3.259], [7.911, 10.131, 9.87], [6.661, 1.118, 4.41], [1.98, 7.667, 3.469], [0.344, 2.016, 2.081], [8.466, 2.717, 10.118], [8.981, 6.306, 7.911], [5.302, 1.968, 7.079], [5.484, 4.36, 2.357], [9.746, 8.561, 9.833], [4.938, 1.529, 1.862], [2.442, 1.832, 8.385], [9.655, 1.689, 4.907], [7.738, 2.509, 2.674]], "Ta": [[1.322, 4.847, 1.549], [5.262, 8.925, 0.807], [2.006, 9.822, 0.815], [1.194, 6.527, 6.537], [8.759, 8.895, 5.914]]}}, "run_times": ["a learned potential's quench at 7 K/ps in LAMMPS, 4 melts to a run, 4 runs (399 to 402 atoms): 4,605 to 4,665 s each on 4 vCPUs (AMD EPYC).", "a learned potential's quench of 6 small cells in LAMMPS (83 atoms): 252 s on 4 vCPUs (AMD EPYC).", "r²SCAN relaxation, 6 runs (75 to 83 atoms): 20 to 78 s each on 16 vCPUs (AMD EPYC, Intel Xeon).", "r²SCAN single point, 6 runs (75 to 83 atoms): 5 to 12 s each on 16 vCPUs (AMD EPYC, Intel Xeon).", "HSE06 single point, 6 runs (75 to 83 atoms): 13 to 39 s each on 16 vCPUs (AMD EPYC, Intel Xeon)."]}